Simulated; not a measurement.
{"series": "Thermal ALD from Ni(iPr-amd)2 and Al(C2H5)3", "what_changes": "the film or its face", "about": "These values are gathered from the members' own records, and the series may have further members that aren't given here. A pair of members is compared in the methods that have both. The methods disagree on it if two put it in opposite orders, each by more than any stated margin, and it's otherwise too close to tell if one is within that margin. Signs are counted likewise. A percentage is null where the mean size is within the margin. Agreement between methods doesn't show that they're right.", "quantities": [{"quantity": "the lowest temperature at which one dose of the precursor by itself leaves a C atom a nm² in broken ligands, in K", "methods_and_checks": ["Our own mean-field simulations of thermal ALD on one face of the film, every 25 °C from 50 to 650 °C, with rate constants from plane-wave DFT: rev-vdW-DF2's structures and vibrations, and each functional's single points. Doses are 10 Pa of the precursor for 2 s and 100 Pa of each co-reactant for 10 s. optB88-vdW is close kin to rev-vdW-DF2, and RPBE has no dispersion, which can give a molecule a false barrier to landing. The model has only the film's own surface and buries free carbon only where a quantity says so, so it can miss the decomposition that ends a real window. It assumes that by-products never return, so that an uphill cycle can run, that a dose of Si or B limits itself, and that just one layer of a compound film can react in a cycle, and mixes freely. It also assumes that H and a co-reactant's own species don't crowd the precursor's, though in DFT's layers they do. Many windows rest on that, so a note gives rev-vdW-DF2's value with shared crowding where it differs. Each cycle has its own list of steps, whose choice can change a carbon-bearing precursor's growth hundreds of times, and decide whether there is any. A full layer can jam, since a step's products need their whole size in it, which can give a false lack of growth. Growth can be very sensitive to those sizes: making one residue 7% smaller cut one cycle's a hundredfold, and giving fragments that differ only in H their own sizes, in place of one, moved some onsets by over 200 K, in several functionals alike. Growth counts as the film's where it's near its composition, the precursor doesn't go on depositing with its residues, and no one foreign solid stays favoured, with over one atom a nm² of its foreign elements on the face, through all the doses (in unlimited growth, the precursor's) of the last cycle, or of most of the last ones where they swing. One usually is after some dose, so a real film may be impure. Growth doesn't count as self-limited where a longer dose of the precursor, or of a co-reactant with Al or Zn, was found to raise the deposit steeply, to several layers. All four functionals put every checked deposition from a halide, a carbonyl or RuO4 too far uphill, by about half of its enthalpy's mean size, so a lack of growth, or etching, may be false even where they agree. This model missed our pass mark against published processes (70% of each outcome right, and temperatures within 50 K, better than guessing their median and 75% in order). So did an earlier version, whose cases guided its changes. It ran at its own doses, on flat faces, and is fitted to no case, but wasn't built blind to any. Growth counted, self-limited or not, at any temperature that the paper tried, unless one foreign solid stayed favoured. The figures are rev-vdW-DF2's. Its new cases are too few for a pass. Of 6 processes that grew the metal, it grew it in 3, but all of those are just old cases with one more dose. In 6 that grew an oxide or a nitride, it grew no metal, but nothing else either. For 7 precursors, its temperatures of decomposition were a mean 219 K from the published ones (42% of the absolute temperature; +162 K with its sign), or 120 K (23%; +40 K) if their carbon can become graphite, against 85 K for guessing their median. Many of the published ones are only upper bounds, and one is disputed. On the old cases, which are no test of the changes, it grew the metal in 19 of the 24 that did (RPBE in 4, and rev-vdW-DF2 in 2 if every adsorbate crowds every other), and wrongly in 3 of the 11 that didn't. It was off by 78 K (16%; +58 K) in 18 lowest reported temperatures of growth, against 47 K for guessing, and by 267 K (50%; +255 K) in 8 of decomposition, or 126 K (24%; +37 K) with graphite, against 86 K. Temperatures outside 50 to 650 °C count as those ends, and without graphite 9 of the 15 precursors didn't decompose below 650 °C. Most of the processes that grew the metal burn the ligands of Ru, Rh or Ir, and none confirms the model's growth from a chloride, or of a silicide or an aluminide. The model also missed our pass mark on published processes for Co, Cu, Ni, Pt, W and four nitrides, with no silicide or aluminide among them. They were listed beforehand, but the model was then changed after runs on closely related cycles, and a few weren't calculated. In rev-vdW-DF2 it grew the metal in 13 of 15 that did (7 if every adsorbate crowds every other, and 4 in RPBE), though two of those were only a Cu precursor's own decomposition. The count stayed at 13 until more of nitrogen's steps were added, which made it 14, but that came after these results had been seen, so the gain is no test. It grew the metal in just 2 of 12 more that had been set aside as poorer tests. It grew a conducting nitride in 2 of 10 that did, and only from 450 °C. Of 28 that gave an oxide, another nitride or nothing, it wrongly grew the conductor in 11 (4 with that crowding), and nothing in 14. With O₂ or O₃ as the only co-reactant, all 12 processes of Co, Cu, Ni and W really gave oxides, but it gave the metal in 7. It was off by a mean 122 K (23% of the absolute temperature; +89 K with its sign) in 11 lowest reported temperatures of growth, most of all on the nitrides, against 79 K for guessing their median. In 11 temperatures of decomposition, many only bounds and none on Cu or Ni, it was off by 264 K (51%; +264 K), or 135 K (26%; +84 K) with graphite, against 66 K. Those figures count as 650 °C the 2 that didn't grow below that, and the 7 that didn't decompose (1 with graphite)."], "members": [{"member": "NiAl(100)", "note": "None up to 923 K in RPBE. Perhaps lower in rev-vdW-DF2, r²SCAN+rVV10 and optB88-vdW. The precursor's carbon has no sink in the model's main runs, so any that stays shuts the face, and limits the growth by assumption. A lack of deposition by the precursor alone, or a window's upper end, is therefore no sign that it's stable. In the other limit, if its carbon can also become graphite with no barrier, which may be too easy, the precursor alone still stops up to 650 °C in rev-vdW-DF2. Other residues, or fragments that don't reach bare C, can still shut the face, so that is no sign of stability either.", "rev-vdW-DF2": 323.0, "r²SCAN+rVV10": 323.0, "optB88-vdW": 323.0}, {"member": "NiAl(110)", "note": "None up to 923 K in RPBE. Perhaps lower in rev-vdW-DF2, r²SCAN+rVV10 and optB88-vdW. As the precursor lands, a ligand already lets go of much of its hold on the metal, so its binding includes that, and its first barriers aren't those of the whole molecule. Whether a search finds such a form is partly chance, and can make similar precursors' binding differ by over 2 eV. The precursor's carbon has no sink in the model's main runs, so any that stays shuts the face, and limits the growth by assumption. A lack of deposition by the precursor alone, or a window's upper end, is therefore no sign that it's stable. In the other limit, if its carbon can also become graphite with no barrier, which may be too easy, the precursor alone first goes on depositing at 450 °C in rev-vdW-DF2. Only bare C atoms and chains become graphite, so any other fragments can jam the face, and delay that by over 100 K.", "rev-vdW-DF2": 323.0, "r²SCAN+rVV10": 323.0, "optB88-vdW": 323.0}, {"member": "Ni₂Al₃(10-11)", "note": "Perhaps lower in optB88-vdW and RPBE. With shared crowding, 323 K. As the precursor lands, a ligand already lets go of much of its hold on the metal, so its binding includes that, and its first barriers aren't those of the whole molecule. Whether a search finds such a form is partly chance, and can make similar precursors' binding differ by over 2 eV. The precursor's carbon has no sink in the model's main runs, so any that stays shuts the face, and limits the growth by assumption. A lack of deposition by the precursor alone, or a window's upper end, is therefore no sign that it's stable. In the other limit, if its carbon can also become graphite with no barrier, which may be too easy, the precursor alone still stops up to 650 °C in rev-vdW-DF2. Other residues, or fragments that don't reach bare C, can still shut the face, so that is no sign of stability either. Near or below the simulated amounts of N*, DFT's layers rebuild the face or react, so their saturation is unsure, and a real face may go on reacting.", "rev-vdW-DF2": 348.0, "r²SCAN+rVV10": 398.0, "optB88-vdW": 323.0, "RPBE": 323.0}], "agreement": {"margin": 25.0, "all methods but RPBE": {"on_each_member's_sign": {"agree": 3, "disagree": 0}, "on_each_pair's_order": {"agree": 0, "disagree": 0, "too_close_to_tell": 3}}, "all methods": {"on_each_member's_sign": {"agree": 3, "disagree": 0}, "on_each_pair's_order": {"agree": 0, "disagree": 0, "too_close_to_tell": 3}}, "r²SCAN+rVV10 against rev-vdW-DF2": {"on_each_member's_sign": {"agree": 3, "disagree": 0}, "on_each_pair's_order": {"agree": 0, "disagree": 0, "too_close_to_tell": 3}, "mean_difference": 16.7, "mean_absolute_difference_as_percent_of_the_mean_size": 5.0, "mean_absolute_difference_in_changes_between_members_as_percent_of_their_mean_size": null}, "optB88-vdW against rev-vdW-DF2": {"on_each_member's_sign": {"agree": 3, "disagree": 0}, "on_each_pair's_order": {"agree": 0, "disagree": 0, "too_close_to_tell": 3}, "mean_difference": -8.33, "mean_absolute_difference_as_percent_of_the_mean_size": 2.5, "mean_absolute_difference_in_changes_between_members_as_percent_of_their_mean_size": null}}}, {"quantity": "the width of the film's window of self-limited growth up to 400 °C, in K (25 for each temperature in it)", "methods_and_checks": ["Our own mean-field simulations of thermal ALD on one face of the film, every 25 °C from 50 to 650 °C, with rate constants from plane-wave DFT: rev-vdW-DF2's structures and vibrations, and each functional's single points. Doses are 10 Pa of the precursor for 2 s and 100 Pa of each co-reactant for 10 s. optB88-vdW is close kin to rev-vdW-DF2, and RPBE has no dispersion, which can give a molecule a false barrier to landing. The model has only the film's own surface and buries free carbon only where a quantity says so, so it can miss the decomposition that ends a real window. It assumes that by-products never return, so that an uphill cycle can run, that a dose of Si or B limits itself, and that just one layer of a compound film can react in a cycle, and mixes freely. It also assumes that H and a co-reactant's own species don't crowd the precursor's, though in DFT's layers they do. Many windows rest on that, so a note gives rev-vdW-DF2's value with shared crowding where it differs. Each cycle has its own list of steps, whose choice can change a carbon-bearing precursor's growth hundreds of times, and decide whether there is any. A full layer can jam, since a step's products need their whole size in it, which can give a false lack of growth. Growth can be very sensitive to those sizes: making one residue 7% smaller cut one cycle's a hundredfold, and giving fragments that differ only in H their own sizes, in place of one, moved some onsets by over 200 K, in several functionals alike. Growth counts as the film's where it's near its composition, the precursor doesn't go on depositing with its residues, and no one foreign solid stays favoured, with over one atom a nm² of its foreign elements on the face, through all the doses (in unlimited growth, the precursor's) of the last cycle, or of most of the last ones where they swing. One usually is after some dose, so a real film may be impure. Growth doesn't count as self-limited where a longer dose of the precursor, or of a co-reactant with Al or Zn, was found to raise the deposit steeply, to several layers. All four functionals put every checked deposition from a halide, a carbonyl or RuO4 too far uphill, by about half of its enthalpy's mean size, so a lack of growth, or etching, may be false even where they agree. This model missed our pass mark against published processes (70% of each outcome right, and temperatures within 50 K, better than guessing their median and 75% in order). So did an earlier version, whose cases guided its changes. It ran at its own doses, on flat faces, and is fitted to no case, but wasn't built blind to any. Growth counted, self-limited or not, at any temperature that the paper tried, unless one foreign solid stayed favoured. The figures are rev-vdW-DF2's. Its new cases are too few for a pass. Of 6 processes that grew the metal, it grew it in 3, but all of those are just old cases with one more dose. In 6 that grew an oxide or a nitride, it grew no metal, but nothing else either. For 7 precursors, its temperatures of decomposition were a mean 219 K from the published ones (42% of the absolute temperature; +162 K with its sign), or 120 K (23%; +40 K) if their carbon can become graphite, against 85 K for guessing their median. Many of the published ones are only upper bounds, and one is disputed. On the old cases, which are no test of the changes, it grew the metal in 19 of the 24 that did (RPBE in 4, and rev-vdW-DF2 in 2 if every adsorbate crowds every other), and wrongly in 3 of the 11 that didn't. It was off by 78 K (16%; +58 K) in 18 lowest reported temperatures of growth, against 47 K for guessing, and by 267 K (50%; +255 K) in 8 of decomposition, or 126 K (24%; +37 K) with graphite, against 86 K. Temperatures outside 50 to 650 °C count as those ends, and without graphite 9 of the 15 precursors didn't decompose below 650 °C. Most of the processes that grew the metal burn the ligands of Ru, Rh or Ir, and none confirms the model's growth from a chloride, or of a silicide or an aluminide. The model also missed our pass mark on published processes for Co, Cu, Ni, Pt, W and four nitrides, with no silicide or aluminide among them. They were listed beforehand, but the model was then changed after runs on closely related cycles, and a few weren't calculated. In rev-vdW-DF2 it grew the metal in 13 of 15 that did (7 if every adsorbate crowds every other, and 4 in RPBE), though two of those were only a Cu precursor's own decomposition. The count stayed at 13 until more of nitrogen's steps were added, which made it 14, but that came after these results had been seen, so the gain is no test. It grew the metal in just 2 of 12 more that had been set aside as poorer tests. It grew a conducting nitride in 2 of 10 that did, and only from 450 °C. Of 28 that gave an oxide, another nitride or nothing, it wrongly grew the conductor in 11 (4 with that crowding), and nothing in 14. With O₂ or O₃ as the only co-reactant, all 12 processes of Co, Cu, Ni and W really gave oxides, but it gave the metal in 7. It was off by a mean 122 K (23% of the absolute temperature; +89 K with its sign) in 11 lowest reported temperatures of growth, most of all on the nitrides, against 79 K for guessing their median. In 11 temperatures of decomposition, many only bounds and none on Cu or Ni, it was off by 264 K (51%; +264 K), or 135 K (26%; +84 K) with graphite, against 66 K. Those figures count as 650 °C the 2 that didn't grow below that, and the 7 that didn't decompose (1 with graphite)."], "members": [{"member": "NiAl(100)", "note": "The precursor's carbon has no sink in the model's main runs, so any that stays shuts the face, and limits the growth by assumption. A lack of deposition by the precursor alone, or a window's upper end, is therefore no sign that it's stable. In the other limit, if its carbon can also become graphite with no barrier, which may be too easy, the precursor alone still stops up to 650 °C in rev-vdW-DF2. Other residues, or fragments that don't reach bare C, can still shut the face, so that is no sign of stability either.", "rev-vdW-DF2": 0.0, "r²SCAN+rVV10": 0.0, "optB88-vdW": 0.0, "RPBE": 0.0}, {"member": "NiAl(110)", "note": "As the precursor lands, a ligand already lets go of much of its hold on the metal, so its binding includes that, and its first barriers aren't those of the whole molecule. Whether a search finds such a form is partly chance, and can make similar precursors' binding differ by over 2 eV. The precursor's carbon has no sink in the model's main runs, so any that stays shuts the face, and limits the growth by assumption. A lack of deposition by the precursor alone, or a window's upper end, is therefore no sign that it's stable. In the other limit, if its carbon can also become graphite with no barrier, which may be too easy, the precursor alone first goes on depositing at 450 °C in rev-vdW-DF2. Only bare C atoms and chains become graphite, so any other fragments can jam the face, and delay that by over 100 K.", "rev-vdW-DF2": 0.0, "r²SCAN+rVV10": 0.0, "optB88-vdW": 0.0, "RPBE": 0.0}, {"member": "Ni₂Al₃(10-11)", "note": "As the precursor lands, a ligand already lets go of much of its hold on the metal, so its binding includes that, and its first barriers aren't those of the whole molecule. Whether a search finds such a form is partly chance, and can make similar precursors' binding differ by over 2 eV. The precursor's carbon has no sink in the model's main runs, so any that stays shuts the face, and limits the growth by assumption. A lack of deposition by the precursor alone, or a window's upper end, is therefore no sign that it's stable. In the other limit, if its carbon can also become graphite with no barrier, which may be too easy, the precursor alone still stops up to 650 °C in rev-vdW-DF2. Other residues, or fragments that don't reach bare C, can still shut the face, so that is no sign of stability either. At 175 and 250 to 300 °C in rev-vdW-DF2; 250 to 275 °C in optB88-vdW the cycles don't settle, but swing, and their mean is given. Such swings need the model's uniform layer, and may not be real. In rev-vdW-DF2 at 250 °C a dose converts or removes nearly all of the main solid in the one layer within reach, so with a deeper reach it might go on. Near or below the simulated amounts of N*, DFT's layers rebuild the face or react, so their saturation is unsure, and a real face may go on reacting.", "rev-vdW-DF2": 0.0, "r²SCAN+rVV10": 0.0, "optB88-vdW": 0.0, "RPBE": 0.0}], "agreement": {"margin": 25.0, "all methods but RPBE": {"on_each_member's_sign": {"agree": 0, "disagree": 0, "too_close_to_tell": 3}, "on_each_pair's_order": {"agree": 0, "disagree": 0, "too_close_to_tell": 3}}, "all methods": {"on_each_member's_sign": {"agree": 0, "disagree": 0, "too_close_to_tell": 3}, "on_each_pair's_order": {"agree": 0, "disagree": 0, "too_close_to_tell": 3}}, "r²SCAN+rVV10 against rev-vdW-DF2": {"on_each_member's_sign": {"agree": 0, "disagree": 0, "too_close_to_tell": 3}, "on_each_pair's_order": {"agree": 0, "disagree": 0, "too_close_to_tell": 3}, "mean_difference": 0.0, "mean_absolute_difference_as_percent_of_the_mean_size": null, "mean_absolute_difference_in_changes_between_members_as_percent_of_their_mean_size": null}, "optB88-vdW against rev-vdW-DF2": {"on_each_member's_sign": {"agree": 0, "disagree": 0, "too_close_to_tell": 3}, "on_each_pair's_order": {"agree": 0, "disagree": 0, "too_close_to_tell": 3}, "mean_difference": 0.0, "mean_absolute_difference_as_percent_of_the_mean_size": null, "mean_absolute_difference_in_changes_between_members_as_percent_of_their_mean_size": null}, "RPBE against rev-vdW-DF2": {"on_each_member's_sign": {"agree": 0, "disagree": 0, "too_close_to_tell": 3}, "on_each_pair's_order": {"agree": 0, "disagree": 0, "too_close_to_tell": 3}, "mean_difference": 0.0, "mean_absolute_difference_as_percent_of_the_mean_size": null, "mean_absolute_difference_in_changes_between_members_as_percent_of_their_mean_size": null}}}]}